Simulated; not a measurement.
{"reaction": "NbCl5 + SiH2I2 → NbCl4I + SiH2ClI", "what": "Exchange of ligands in the gas: Cl on Nb changes places with I on the Si of SiH2I2.", "about": "One reaction of two uncharged molecules in the gas. The first is a precursor for atomic layer or chemical vapour deposition, a fragment of one or the product of its earlier exchanges, and the other a co-reactant, etchant, by-product or radical that it may meet. Such reactions run where doses overlap, and are only analogues of those on a surface. The reaction was listed by rule, so the same pair may react faster in another way, and its molecules may never have been made. Each is taken as a monomer, though some, such as BH3 and many of Al's, dimerise. Formulas show which atoms are joined, and no multiple bonds.", "method": {"program": "PySCF 2.15.1, in Gaussian basis sets with density fitting. Elements beyond Kr have scalar-relativistic core potentials, and lighter ones no relativity.", "search": "The learned potential OrbMol-v2 searched each molecule's shapes, conformers and spins. It sought the path from random guesses with the bonds half made, and by drawing the free molecules together, and followed each saddle down on both sides. Isomers of one complex are taken to interconvert freely.", "structures": "The lowest few forms of each molecule and the lowest path's saddles were relaxed in ωB97X-D3(BJ), in def2-TZVP with def2-SVP on C and H. So were that path's intermediates, and the reactants' complex and the deepest one where the potential binds them by over 34 kJ/mol, in one whole spin. That functional also gave the harmonic vibrations (by finite differences), the dipoles, the Mayer bond orders and the Hirshfeld charges, whose free atoms are spherical, spin-restricted Hartree–Fock ones.", "energies": "Single points on those structures in def2-TZVPD, with no counterpoise correction. ωB97M-V is the main method, and each molecule has the spin that is lowest in it. Open shells are unrestricted, and so is a singlet saddle, pair's complex or molecule with a partly filled d shell, where ωB97X-D3(BJ) finds that lower. Those states were tested for stability only in that functional, from which the others start. The d⁰ molecules of Cr, Ru and Os were tested too, unless a doubt says otherwise, but are taken as open shells only where all four functionals prefer that by 8 kJ/mol or more, since exact exchange favours it. Other singlet molecules are restricted and untested. r²SCAN has no exact exchange, and usually puts barriers too low. Spin–orbit coupling is left out, but for the levels of free O, OH and halogen atoms, which are from separate first-order PBE0 runs in our DFT code.", "CCSD(T)": "On restricted Hartree–Fock orbitals with a frozen core, in def2-TZVPP, plus MP2's change on going to def2-QZVPP. It isn't extrapolated to a complete basis. Transition metals' outer s and p shells, and the d shells of Ga to Br and In to I, are correlated in these valence bases with no counterpoise correction, which overbinds their saddles and complexes (by up to 26 kJ/mol, or 39%, in a few tests in MP2).", "thermal_terms": "Ideal gases at 1 bar, of rigid rotors with unscaled harmonic vibrations, each in one conformer. The entropy of modes under about 100 cm⁻¹ is damped by Grimme's formula. All the methods share these terms.", "rates": "Transition-state theory from the free reactants over each saddle, with Eckart's tunnelling. That is in series with their meeting, as hard spheres 5 Å across, and with the products' parting, by detailed balance with such a meeting (or for a single product, with its falling apart at kT/h). They're forward rates, in the limit of high pressure, with any complex in a steady state. An error of 10 kJ/mol changes one eightfold at 300 °C. The shared entropies' error can be tenfold too, and isn't in the spread."}, "known_errors": ["Against measurements on small molecules, ωB97M-V missed three of our five marks. Its reaction enthalpies are off by 7 kJ/mol on average (8%) in 27 cases with no transition metal, which passed, and by 20 (24%) in 14 with one, which missed. Its 16 rates of abstraction are off threefold on average, which passed. Its 12 other rates are off twentyfold, and their changes between like cases by 106%, which missed. The worst are its only two of transition metals: Ti(NMe2)4 with NH3 is ten million times too slow, for no known reason, and Fe(CO)4 with H2, which changes spin, 20,000 times too fast. Its 20 activation energies are off by 7 kJ/mol (42%), which missed. In that order CCSD(T), which lacks that Ti case, is off by 6%, 16%, elevenfold, eightfold and 21%. Four more cases have no calculated rate. Nearly all the rates are of silanes and germanes, and none is of Mo, W, Ru, Rh or Ir, nor of an exchange between centres, a silylation, an addition to an oxo or a transfer of O.", "In 47 random cases with a rate, most of them small, a separate search from other random starts gave one over ten times higher in 1 (2%), by 300,000 times, and over ten times lower in 2.", "DFT refines only the potential's lowest saddle for a stage, unless that fails. "], "molecules": {"NbCl5": {"spin": "singlet", "reacting_bonds": ["Nb–Cl 2.30 Å, order 1.13"], "charges_e": ["Nb +0.74"], "dipole_D": 0.02, "symmetry_number": 6}, "SiH2I2": {"spin": "singlet", "reacting_bonds": ["Si–I 2.41 Å, order 1.18"], "charges_e": ["Si +0.24"], "dipole_D": 0.84, "symmetry_number": 2}, "NbCl4I": {"spin": "singlet", "reacting_bonds": ["Nb–I 2.60 Å, order 1.27"], "charges_e": ["Nb +0.68"], "dipole_D": 0.6, "symmetry_number": 2}, "SiH2ClI": {"spin": "singlet", "reacting_bonds": ["Si–Cl 2.04 Å, order 1.18"], "charges_e": ["Si +0.30"], "dipole_D": 1.06, "symmetry_number": 1}}, "reaction_enthalpy_at_298_K_kJ_mol": {"ωB97M-V": -5.1, "PW6B95-D3(BJ)": -9.0, "PBE0-D3(BJ)": -5.7, "r²SCAN-D4": -4.4, "CCSD(T)": -11.8, "range": "7.4 kJ/mol, of values near zero", "signs": "agree"}, "of_which_zero_point_kJ_mol": 0.4, "reaction_entropy_at_298_K_J_mol_K": 14.5, "ωB97M-V_reaction_free_energy_at_1_bar_kJ_mol": {"100 °C": -10.5, "200 °C": -11.9, "300 °C": -13.3, "400 °C": -14.7}, "paths": [{"whole_spin": "singlet", "tries": 216, "path": "The lowest found. A lower one may exist.", "stages": [{"saddle_between": "the reactants' complex and the products' complex, by descents in DFT", "imaginary_mode_cm-1": "120i", "enthalpy_over_the_free_reactants_at_298_K_kJ_mol": {"ωB97M-V": 65.9, "PW6B95-D3(BJ)": 52.3, "PBE0-D3(BJ)": 57.1, "r²SCAN-D4": 69.9, "CCSD(T)": 60.5, "range": "17.6 kJ/mol, 29% of their mean size", "signs": "agree"}, "of_which_zero_point_kJ_mol": 3.0, "entropy_at_298_K_J_mol_K": -179.7, "parting": ["Nb–Cl 2.58 Å, order 0.57", "Si–I 2.71 Å, order 0.64"], "forming": ["Nb–I 2.81 Å, order 0.79", "Si–Cl 2.29 Å, order 0.70"], "charge_on_the_first_reactants_atoms_e": 0.01, "structure_Å": "Nb 0.00 0.00 0.00; Cl 1.08 -1.98 -0.43; Cl 1.57 0.15 2.04; Cl -1.47 -0.94 1.44; Cl -1.00 0.08 -2.01; Cl -0.59 2.15 0.57; I 5.25 2.50 0.72; Si 3.06 1.85 1.62; H 3.56 1.51 2.97; H 2.15 3.00 1.64; I 2.37 1.19 -0.92"}]}], "rates": {"°C": [100, 200, 300, 400], "log10_rate_constant_cm3_per_molecule_and_s": {"ωB97M-V": [-25.1, -23.0, -21.7, -20.7], "PW6B95-D3(BJ)": [-23.2, -21.5, -20.4, -19.6], "PBE0-D3(BJ)": [-23.9, -22.1, -20.9, -20.0], "r²SCAN-D4": [-25.7, -23.5, -22.0, -21.0], "CCSD(T)": [-24.3, -22.4, -21.2, -20.3], "range": [2.5, 2.0, 1.6, 1.4]}, "ωB97M-V_log10_chance_per_collision": [-15.4, -13.4, -12.0, -11.1], "ωB97M-V_limited_at_300_°C_by": "a saddle", "ωB97M-V_tunnelling_factor_at_the_highest_saddle": [1.0, 1.0, 1.0, 1.0]}, "run_times": ["search over shapes, conformers and spins, with the learned potential OrbMol-v2, 4 runs (5 to 6 atoms): 13 to 20 s each on 4 vCPUs (AMD EPYC).", "ωB97X-D3(BJ) relaxations and vibrations, and single points in four functionals, in PySCF, 2 runs (6 atoms): 462 to 674 s each on 8 vCPUs (AMD EPYC).", "ωB97X-D3(BJ) relaxations and vibrations, and single points in four functionals, in PySCF, 2 runs (5 atoms): 95 to 118 s each on 4 vCPUs (AMD EPYC).", "search for a reaction's path, with the learned potential OrbMol-v2, 2 runs (11 atoms): 277 to 378 s each on 16 vCPUs (AMD EPYC).", "ωB97X-D3(BJ) saddle search and vibrations, and single points in four functionals, in PySCF (11 atoms): 3,964 s on 16 vCPUs (AMD EPYC).", "CCSD(T) in a triple-zeta basis, and MP2 in that and a quadruple-zeta one, in PySCF (11 atoms): 8,382 s on 32 vCPUs (AMD EPYC).", "CCSD(T) in a triple-zeta basis, and MP2 in that and a quadruple-zeta one, in PySCF, 2 runs (6 atoms): 583 to 1,045 s each on 16 vCPUs (AMD EPYC).", "CCSD(T) in a triple-zeta basis, and MP2 in that and a quadruple-zeta one, in PySCF (5 atoms): 122 s on 8 vCPUs (AMD EPYC).", "CCSD(T) in a triple-zeta basis, and MP2 in that and a quadruple-zeta one, in PySCF (5 atoms): 82 s on 4 vCPUs (AMD EPYC)."]}